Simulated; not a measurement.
{"reaction": "RuF4I + HI → RuF3I2 + HF", "what": "Protolysis in the gas: the I of HI takes the place of F on Ru, and that leaves with its H.", "about": "One reaction of two uncharged molecules in the gas. The first is a precursor for atomic layer or chemical vapour deposition, a fragment of one or the product of its earlier exchanges, and the other a co-reactant, etchant, by-product or radical that it may meet. Such reactions run where doses overlap, and are only analogues of those on a surface. The reaction was listed by rule, so the same pair may react faster in another way, and its molecules may never have been made. Each is taken as a monomer, though some, such as BH3 and many of Al's, dimerise. Formulas show which atoms are joined, and no multiple bonds.", "method": {"program": "PySCF 2.15.1, in Gaussian basis sets with density fitting. Elements beyond Kr have scalar-relativistic core potentials, and lighter ones no relativity.", "search": "The learned potential OrbMol-v2 searched each molecule's shapes, conformers and spins. It sought the path from random guesses with the bonds half made, and by drawing the free molecules together, and followed each saddle down on both sides. Isomers of one complex are taken to interconvert freely.", "structures": "The lowest few forms of each molecule and the lowest path's saddles were relaxed in ωB97X-D3(BJ), in def2-TZVP with def2-SVP on C and H. So were that path's intermediates, and the reactants' complex and the deepest one where the potential binds them by over 34 kJ/mol, in one whole spin. That functional also gave the harmonic vibrations (by finite differences), the dipoles, the Mayer bond orders and the Hirshfeld charges, whose free atoms are spherical, spin-restricted Hartree–Fock ones.", "energies": "Single points on those structures in def2-TZVPD, with no counterpoise correction. ωB97M-V is the main method, and each molecule has the spin that is lowest in it. Open shells are unrestricted, and so is a singlet saddle, pair's complex or molecule with a partly filled d shell, where ωB97X-D3(BJ) finds that lower. Those states were tested for stability only in that functional, from which the others start. The d⁰ molecules of Cr, Ru and Os were tested too, unless a doubt says otherwise, but are taken as open shells only where all four functionals prefer that by 8 kJ/mol or more, since exact exchange favours it. Other singlet molecules are restricted and untested. r²SCAN has no exact exchange, and usually puts barriers too low. Spin–orbit coupling is left out, but for the levels of free O, OH and halogen atoms, which are from separate first-order PBE0 runs in our DFT code.", "CCSD(T)": "On restricted Hartree–Fock orbitals with a frozen core, in def2-TZVPP, plus MP2's change on going to def2-QZVPP. It isn't extrapolated to a complete basis. Transition metals' outer s and p shells, and the d shells of Ga to Br and In to I, are correlated in these valence bases with no counterpoise correction, which overbinds their saddles and complexes (by up to 26 kJ/mol, or 39%, in a few tests in MP2).", "thermal_terms": "Ideal gases at 1 bar, of rigid rotors with unscaled harmonic vibrations, each in one conformer. The entropy of modes under about 100 cm⁻¹ is damped by Grimme's formula. All the methods share these terms.", "rates": "Transition-state theory from the free reactants over each saddle, with Eckart's tunnelling. That is in series with their meeting, as hard spheres 5 Å across, and with the products' parting, by detailed balance with such a meeting (or for a single product, with its falling apart at kT/h). They're forward rates, in the limit of high pressure, with any complex in a steady state. An error of 10 kJ/mol changes one eightfold at 300 °C. The shared entropies' error can be tenfold too, and isn't in the spread."}, "known_errors": ["Against measurements on small molecules, ωB97M-V missed three of our five marks. Its reaction enthalpies are off by 7 kJ/mol on average (8%) in 27 cases with no transition metal, which passed, and by 20 (24%) in 14 with one, which missed. Its 16 rates of abstraction are off threefold on average, which passed. Its 12 other rates are off twentyfold, and their changes between like cases by 106%, which missed. The worst are its only two of transition metals: Ti(NMe2)4 with NH3 is ten million times too slow, for no known reason, and Fe(CO)4 with H2, which changes spin, 20,000 times too fast. Its 20 activation energies are off by 7 kJ/mol (42%), which missed. In that order CCSD(T), which lacks that Ti case, is off by 6%, 16%, elevenfold, eightfold and 21%. Four more cases have no calculated rate. Nearly all the rates are of silanes and germanes, and none is of Mo, W, Ru, Rh or Ir, nor of an exchange between centres, a silylation, an addition to an oxo or a transfer of O.", "In 47 random cases with a rate, most of them small, a separate search from other random starts gave one over ten times higher in 1 (2%), by 300,000 times, and over ten times lower in 2.", "DFT refines only the potential's lowest saddle for a stage, unless that fails. "], "molecules": {"RuF4I": {"spin": "quartet", "reacting_bonds": ["Ru–F 1.83 Å, order 0.88"], "charges_e": ["Ru +0.82"], "dipole_D": 2.56, "symmetry_number": 4}, "HI": {"spin": "singlet", "reacting_bonds": ["H–I 1.61 Å, order 0.99"], "dipole_D": 0.51, "symmetry_number": 1}, "RuF3I2": {"spin": "quartet", "reacting_bonds": ["Ru–I 2.49 Å, order 1.24"], "charges_e": ["Ru +0.67"], "dipole_D": 3.41, "symmetry_number": 1}, "HF": {"spin": "singlet", "reacting_bonds": ["H–F 0.93 Å, order 0.97"], "dipole_D": 1.9, "symmetry_number": 1}}, "reaction_enthalpy_at_298_K_kJ_mol": {"ωB97M-V": -50.4, "PW6B95-D3(BJ)": -66.5, "PBE0-D3(BJ)": -65.2, "r²SCAN-D4": -48.4, "CCSD(T)": -71.3, "range": "22.9 kJ/mol, 38% of their mean size", "signs": "agree"}, "of_which_zero_point_kJ_mol": 5.2, "reaction_entropy_at_298_K_J_mol_K": 9.2, "ωB97M-V_reaction_free_energy_at_1_bar_kJ_mol": {"100 °C": -53.4, "200 °C": -53.8, "300 °C": -54.1, "400 °C": -54.4}, "paths": [{"whole_spin": "quartet", "tries": 216, "path": "The lowest found. A lower one may exist.", "stages": [{"saddle_between": "the reactants' complex and the products' complex, by descents in DFT", "imaginary_mode_cm-1": "833i", "enthalpy_over_the_free_reactants_at_298_K_kJ_mol": {"ωB97M-V": -10.3, "PW6B95-D3(BJ)": -23.5, "PBE0-D3(BJ)": -28.7, "r²SCAN-D4": -38.2, "CCSD(T)": -18.3, "range": "27.9 kJ/mol, 117% of their mean size", "signs": "agree"}, "of_which_zero_point_kJ_mol": 0.1, "entropy_at_298_K_J_mol_K": -146.6, "parting": ["Ru–F 1.98 Å, order 0.56", "H–I 1.73 Å, order 0.71"], "forming": ["Ru–I 2.81 Å, order 0.61", "H–F 1.40 Å, order 0.20"], "other_bonds_between_the_two": ["I–I 5.26 Å, order 0.15"], "charge_on_the_first_reactants_atoms_e": -0.15, "spin_on_them": 2.96, "structure_Å": "Ru 0.00 0.00 0.00; F -0.62 -1.24 -1.19; F 0.47 1.55 1.14; F -1.38 -0.38 1.15; F 1.29 0.54 -1.19; I 1.60 -1.45 1.26; I -1.55 2.16 -0.91; H -0.44 2.34 0.41"}], "lowest_complexes_found": [{"what": "the reactants' complex", "enthalpy_over_the_free_reactants_at_298_K_kJ_mol": {"ωB97M-V": -41.2, "PW6B95-D3(BJ)": -44.6, "PBE0-D3(BJ)": -45.6, "r²SCAN-D4": -51.2, "range": "10.0 kJ/mol, 22% of their mean size", "signs": "agree"}, "entropy_at_298_K_J_mol_K": -122.8, "parting": ["Ru–F 1.85 Å, order 0.84", "H–I 1.61 Å, order 0.96"], "forming": ["Ru–I 2.92 Å, order 0.40", "H–F 2.86 Å, order 0.00"], "charge_on_the_first_reactants_atoms_e": -0.26, "spin_on_them": 2.99}]}], "rates": {"°C": [100, 200, 300, 400], "log10_rate_constant_cm3_per_molecule_and_s": {"ωB97M-V": [-12.7, -12.8, -12.9, -12.9], "PW6B95-D3(BJ)": [-10.8, -11.4, -11.7, -11.9], "PBE0-D3(BJ)": [-10.2, -10.8, -11.2, -11.5], "r²SCAN-D4": [-9.7, -10.0, -10.4, -10.8], "CCSD(T)": [-11.6, -11.9, -12.2, -12.3], "range": [3.0, 2.8, 2.5, 2.1]}, "ωB97M-V_log10_chance_per_collision": [-3.0, -3.2, -3.4, -3.4], "ωB97M-V_limited_at_300_°C_by": "a saddle", "ωB97M-V_tunnelling_factor_at_the_highest_saddle": [1.0, 1.0, 1.0, 1.0]}, "doubts": ["Some of these results are doubtful; see the notes after them."], "notes_on_the_results": {"doubts": ["Its highest saddle lies below the free reactants in electronic energy, where transition-state theory overstates the rate. No barrier was sought on the way into the complex before it."]}, "run_times": ["search over shapes, conformers and spins, with the learned potential OrbMol-v2, 4 runs (2 to 6 atoms): 7 to 33 s each on 4 vCPUs (AMD EPYC, Intel Xeon).", "ωB97X-D3(BJ) relaxations and vibrations, and single points in four functionals, in PySCF, 2 runs (6 atoms): 7,645 to 9,223 s each on 16 vCPUs (AMD EPYC).", "ωB97X-D3(BJ) relaxations and vibrations, and single points in four functionals, in PySCF, 2 runs (2 atoms): 10 to 11 s each on 4 vCPUs (AMD EPYC).", "search for a reaction's path, with the learned potential OrbMol-v2, 2 runs (8 atoms): 196 to 264 s each on 16 vCPUs (AMD EPYC).", "ωB97X-D3(BJ) saddle search and vibrations, and single points in four functionals, in PySCF (8 atoms): 3,447 s on 8 vCPUs (Intel Xeon).", "ωB97X-D3(BJ) relaxation of a complex, in PySCF (8 atoms): 2,218 s on 8 vCPUs (Intel Xeon).", "ωB97X-V relaxation of a complex, in PySCF (8 atoms): 1,244 s on 32 vCPUs (AMD EPYC).", "ωB97X-D3(BJ) relaxation of a complex, its vibrations, and single points in four functionals, in PySCF (8 atoms): 2,604 s on 8 vCPUs (Intel Xeon).", "CCSD(T) in a triple-zeta basis, and MP2 in that and a quadruple-zeta one, in PySCF, 2 runs (6 to 8 atoms): 10,328 to 10,830 s each on 32 vCPUs (AMD EPYC, Intel Xeon).", "CCSD(T) in a triple-zeta basis, and MP2 in that and a quadruple-zeta one, in PySCF (6 atoms): 4,271 s on 16 vCPUs (AMD EPYC).", "CCSD(T) in a triple-zeta basis, and MP2 in that and a quadruple-zeta one, in PySCF, 2 runs (2 atoms): 4 to 5 s each on 4 vCPUs (AMD EPYC)."]}